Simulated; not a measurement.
{"series": "Pairs of a vacancy of O with a defect on a site of O in polar orthorhombic HfO2, at the charge 0", "what_changes": "the partner", "about": "These values are gathered from the members' own records, and the series may have further members that aren't given here. A pair of members is compared in the methods that have both. The methods disagree on it if two put it in opposite orders, each by more than any stated margin, and it's otherwise too close to tell if one is within that margin. Signs are counted likewise. A percentage is null where the mean size is within the margin. Agreement between methods doesn't show that they're right.", "quantities": [{"quantity": "the relaxation volume, in Å³", "methods_and_checks": ["Plane-wave PAW DFT, from supercells' stresses, with each method on its own lattice. Against measurements, and as a share of their mean size, HSE06 missed the volumes of 12 dopants in Si, Ge, GaAs and diamond by 20% on average, the pressure shifts of 16 levels in Si, Ge, GaAs and InP by 19%, and the traceless dipoles of 6 defects in Si and diamond by 26%, with every clear sign right. Most of those levels' shifts are largely the band's own. No other host was checked, and so no oxide or nitride."], "members": [{"member": "C on a site of O", "HSE06": 4.3, "DD-r²SCAN": 4.7, "r²SCAN": 4.7}, {"member": "F on a site of O", "HSE06": -0.7, "DD-r²SCAN": -0.8, "r²SCAN": -0.9}, {"member": "N on a site of O", "HSE06": 0.5, "DD-r²SCAN": 0.7, "r²SCAN": 0.6}, {"member": "a vacancy of O", "HSE06": -4.1, "DD-r²SCAN": -4.0, "r²SCAN": -4.3}], "agreement": {"margin": 0.7, "all methods": {"on_each_member's_sign": {"agree": 2, "disagree": 0, "too_close_to_tell": 2}, "on_each_pair's_order": {"agree": 6, "disagree": 0}}, "DD-r²SCAN against HSE06": {"on_each_member's_sign": {"agree": 2, "disagree": 0, "too_close_to_tell": 2}, "on_each_pair's_order": {"agree": 6, "disagree": 0}, "mean_difference": 0.15, "mean_absolute_difference_as_percent_of_the_mean_size": 8.3, "mean_absolute_difference_in_changes_between_members_as_percent_of_their_mean_size": 6.1}, "r²SCAN against HSE06": {"on_each_member's_sign": {"agree": 2, "disagree": 0, "too_close_to_tell": 2}, "on_each_pair's_order": {"agree": 6, "disagree": 0}, "mean_difference": 0.025, "mean_absolute_difference_as_percent_of_the_mean_size": 9.4, "mean_absolute_difference_in_changes_between_members_as_percent_of_their_mean_size": 8.0}}}]}